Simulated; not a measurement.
{"material": "amorphous Ge₃₄Se₆₆", "family": "chalcogenide glasses", "design": {"Ge": 34, "As": 0, "Sb": 0, "Si": 0, "Ga": 0, "chalcogens": {"Se": 100}}, "nominal_atomic_percent": {"Ge": 34, "Se": 66.0}, "method": "One small cell of this glass, which a learned potential quenched from the melt. r²SCAN-D3 in the DFT code relaxed the atoms without spin, in a cell whose volume the potential had set, and HSE06 was run on the result. A gap lies between a cell's highest filled and lowest empty levels at Γ. The gap without tail states leaves about four orbitals per hundred atoms out of each band. The formation energy is from the elements' crystals, with no correction. The quench is many orders of magnitude faster than any real melt's, and the glass has no hydrogen or pores, so a deposited film may be denser or lighter. This composition may crystallise or unmix when it is really melted. In tests r²SCAN-D3 lowered the potential's resting cells by 20 to 75 meV/atom, so the potential's structures are approximate.", "check_against_measurements": "None of these values has been checked against measurements.", "atoms_in_the_cell": {"Ge": 27, "Se": 52}, "shows_crystalline_order": false, "formation_energy_ev_per_atom": -0.198, "r2scan_gap_ev": 1.386, "r2scan_gap_without_tail_states_ev": 1.831, "hse06_gap_ev": 1.908, "hse06_gap_without_tail_states_ev": 2.429, "relaxation": {"converged": true, "steps": 41, "energy_change_ev": -3.208, "largest_force_left_ev_per_angstrom": 0.047}, "structure_from_the_learned_potential": {"cubic_cell_side_angstrom": 13.635, "positions_angstrom": {"Ge": [[12.746, 13.123, 0.672], [1.478, 1.598, 2.905], [3.579, 10.731, 0.134], [11.879, 7.603, 5.418], [5.511, 9.475, 6.511], [4.895, 0.553, 7.028], [8.576, 5.435, 10.958], [3.233, 11.038, 7.98], [9.228, 1.692, 6.194], [2.893, 8.052, 1.656], [7.511, 7.475, 8.336], [13.446, 10.197, 7.598], [3.649, 2.863, 12.289], [2.178, 4.852, 9.446], [12.22, 13.393, 7.021], [2.574, 13.111, 0.075], [7.389, 2.168, 12.173], [10.23, 11.248, 0.187], [10.23, 5.021, 6.19], [2.496, 6.577, 12.462], [2.56, 5.058, 2.647], [9.559, 8.074, 12.35], [7.089, 12.672, 5.454], [6.032, 12.792, 12.672], [9.967, 8.404, 2.37], [12.913, 2.975, 7.338], [3.196, 3.452, 5.919]], "Se": [[7.505, 6.868, 12.556], [6.76, 13.32, 1.236], [13.045, 0.96, 8.837], [3.012, 13.392, 8.208], [5.567, 10.492, 12.431], [13.398, 13.573, 2.909], [1.457, 10.237, 9.327], [7.694, 13.628, 11.237], [4.003, 0.242, 11.893], [0.575, 0.438, 12.733], [8.532, 3.828, 5.108], [1.836, 8.847, 13.231], [1.6, 7.113, 3.392], [5.321, 10.219, 8.776], [4.189, 9.896, 2.309], [0.131, 11.913, 5.997], [3.978, 6.003, 0.737], [1.71, 1.679, 5.317], [9.355, 10.382, 11.78], [10.439, 6.861, 10.511], [10.461, 13.632, 0.259], [3.324, 10.103, 5.795], [11.129, 7.577, 0.429], [0.481, 5.316, 12.497], [3.446, 0.758, 1.91], [8.775, 0.143, 4.273], [5.037, 2.892, 7.318], [12.109, 5.332, 4.741], [4.972, 13.514, 4.764], [7.395, 5.102, 8.945], [6.876, 2.01, 0.886], [6.997, 13.333, 7.755], [11.741, 1.553, 5.469], [4.333, 4.223, 3.958], [3.682, 6.453, 10.425], [2.065, 5.223, 7.059], [8.635, 6.833, 3.248], [9.814, 7.334, 6.658], [10.772, 3.919, 8.219], [0.181, 8.037, 6.701], [5.892, 7.158, 6.498], [9.416, 3.37, 11.822], [5.716, 3.371, 11.056], [0.846, 3.626, 1.835], [11.326, 10.323, 8.679], [2.371, 2.63, 10.145], [7.307, 10.323, 5.168], [11.771, 9.245, 3.749], [12.554, 10.767, 0.431], [10.278, 12.139, 7.578], [8.768, 10.447, 1.875], [0.032, 5.618, 10.185]]}}, "structure_relaxed_by_dft": {"cubic_cell_side_angstrom": 13.635, "positions_angstrom": {"Ge": [[13.104, 12.85, 0.835], [1.685, 1.691, 2.916], [3.942, 10.942, 0.359], [11.725, 7.498, 5.69], [5.465, 9.349, 6.536], [4.856, 0.492, 6.985], [8.595, 5.691, 11.026], [3.277, 10.935, 8.003], [9.564, 1.851, 5.725], [2.882, 8.195, 1.441], [7.802, 7.719, 8.071], [13.384, 10.215, 7.76], [3.455, 3.536, 12.016], [1.969, 4.548, 9.226], [12.223, 13.358, 6.904], [3.085, 13.35, 0.166], [7.532, 2.432, 12.248], [10.467, 11.231, 0.504], [9.597, 5.536, 4.687], [1.021, 6.534, 11.875], [2.332, 5.267, 2.518], [9.687, 8.142, 12.62], [7.066, 12.587, 5.616], [6.302, 12.968, 12.572], [9.946, 8.49, 2.643], [12.022, 2.905, 7.694], [3.237, 3.532, 5.838]], "Se": [[7.598, 7.036, 12.751], [7.024, 13.38, 1.16], [13.034, 0.856, 8.747], [3.004, 13.285, 8.198], [5.843, 10.664, 12.554], [0.372, 13.354, 2.962], [1.481, 10.186, 9.385], [7.922, 0.309, 11.191], [4.303, 0.408, 11.899], [0.942, 13.571, 12.779], [8.592, 3.464, 4.249], [2.189, 9.502, 13.224], [1.307, 7.359, 3.031], [5.334, 10.087, 8.805], [4.441, 9.731, 2.361], [0.118, 11.72, 5.975], [3.598, 6.045, 0.647], [1.889, 1.661, 5.289], [9.719, 10.447, 12.039], [10.545, 7.073, 10.7], [10.862, 13.571, 0.461], [3.286, 9.987, 5.832], [11.168, 7.592, 0.795], [0.069, 4.303, 12.216], [3.701, 1.394, 1.742], [9.038, 13.443, 4.584], [5.092, 2.856, 7.111], [11.946, 5.582, 4.277], [5.03, 13.398, 4.737], [7.314, 5.561, 9.07], [7.208, 2.081, 0.984], [6.95, 13.4, 7.822], [11.957, 1.642, 5.355], [4.13, 4.503, 3.864], [3.256, 5.883, 10.732], [2.024, 5.247, 6.951], [8.274, 6.964, 3.333], [9.874, 6.47, 6.919], [9.527, 2.367, 7.961], [13.551, 7.905, 7.11], [6.027, 7.093, 6.433], [9.539, 3.65, 11.826], [5.893, 3.825, 11.388], [0.601, 3.685, 2.134], [11.424, 10.865, 8.949], [2.507, 2.432, 9.903], [7.332, 10.265, 5.34], [11.298, 9.39, 4.374], [12.691, 10.518, 0.933], [10.304, 11.954, 7.188], [8.799, 10.478, 2.04], [13.353, 5.177, 10.054]]}}, "run_times": ["a learned potential's quench at 0.5 K/ps in LAMMPS, 4 melts to a run, 4 runs (400 atoms): 6,774 to 6,803 s each on 4 vCPUs (AMD EPYC).", "a learned potential's quench of 6 small cells in LAMMPS (80 atoms): 229 s on 4 vCPUs (AMD EPYC).", "r²SCAN-D3 relaxation, 6 runs (79 to 80 atoms): 185 to 613 s each on 16 vCPUs (AMD EPYC).", "r²SCAN-D3 single point, 6 runs (79 to 80 atoms): 13 to 25 s each on 16 vCPUs (AMD EPYC, Intel Xeon).", "HSE06 single point, 6 runs (79 to 80 atoms): 43 to 56 s each on 16 vCPUs (AMD EPYC, Intel Xeon)."]}